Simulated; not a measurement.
{"series": "Reactions of Ti(N(CH3)2)2Cl2 in the gas: abstraction at Ti–Cl", "what_changes": "the other molecule", "about": "These values are gathered from the members' own records, and the series may have further members that aren't given here. A pair of members is compared in the methods that have both. The methods disagree on it if two put it in opposite orders, each by more than any stated margin, and it's otherwise too close to tell if one is within that margin. Signs are counted likewise. A percentage is null where the mean size is within the margin. Agreement between methods doesn't show that they're right.", "quantities": [{"quantity": "the reaction's enthalpy at 298 K, in kJ/mol", "methods_and_checks": ["Single points in def2-TZVPD in PySCF, on ωB97X-D3(BJ) structures (or in a few cases ωB97X-V's) that the learned potential OrbMol-v2 proposed, with harmonic thermal terms. Each is one reaction of free molecules in the gas, which was listed by rule, and the pair may react faster in another way. Against measurements on small molecules, ωB97M-V missed three of our five marks. Its reaction enthalpies are off by 7 kJ/mol on average (8%) in 27 cases with no transition metal, which passed, and by 20 (24%) in 14 with one, which missed. Its 16 rates of abstraction are off threefold on average, which passed. Its 12 other rates are off twentyfold, and their changes between like cases by 106%, which missed. The worst are its only two of transition metals: Ti(NMe2)4 with NH3 is ten million times too slow, for no known reason, and Fe(CO)4 with H2, which changes spin, 20,000 times too fast. Its 20 activation energies are off by 7 kJ/mol (42%), which missed. In that order CCSD(T), which lacks that Ti case, is off by 6%, 16%, elevenfold, eightfold and 21%. Four more cases have no calculated rate. Nearly all the rates are of silanes and germanes, and none is of Mo, W, Ru, Rh or Ir, nor of an exchange between centres, a silylation, an addition to an oxo or a transfer of O."], "members": [{"member": "Ti(N(CH3)2)2Cl2 + CH3 → Ti(N(CH3)2)2Cl + CH3Cl", "ωB97M-V": 66.1, "PW6B95-D3(BJ)": 75.5, "PBE0-D3(BJ)": 80.5, "r²SCAN-D4": 122.3}, {"member": "Ti(N(CH3)2)2Cl2 + H → Ti(N(CH3)2)2Cl + HCl", "note": "Its own record has doubts.", "ωB97M-V": -10.2, "PW6B95-D3(BJ)": 1.5, "PBE0-D3(BJ)": 8.5, "r²SCAN-D4": 31.2}, {"member": "Ti(N(CH3)2)2Cl2 + SiCl3 → Ti(N(CH3)2)2Cl + SiCl4", "note": "Its own record has doubts.", "ωB97M-V": -43.2, "PW6B95-D3(BJ)": -19.8, "PBE0-D3(BJ)": -15.0, "r²SCAN-D4": 14.2}, {"member": "Ti(N(CH3)2)2Cl2 + SiH3 → Ti(N(CH3)2)2Cl + SiH3Cl", "note": "Its own record has doubts.", "ωB97M-V": -40.6, "PW6B95-D3(BJ)": -24.4, "PBE0-D3(BJ)": -15.6, "r²SCAN-D4": 13.9}], "agreement": {"margin": 4.0, "all methods": {"on_each_member's_sign": {"agree": 1, "disagree": 3}, "on_each_pair's_order": {"agree": 5, "disagree": 0, "too_close_to_tell": 1}}, "PW6B95-D3(BJ) against ωB97M-V": {"on_each_member's_sign": {"agree": 3, "disagree": 0, "too_close_to_tell": 1}, "on_each_pair's_order": {"agree": 5, "disagree": 0, "too_close_to_tell": 1}, "mean_difference": 15.2, "mean_absolute_difference_as_percent_of_the_mean_size": 37.9, "mean_absolute_difference_in_changes_between_members_as_percent_of_their_mean_size": 13.0}, "PBE0-D3(BJ) against ωB97M-V": {"on_each_member's_sign": {"agree": 3, "disagree": 1}, "on_each_pair's_order": {"agree": 5, "disagree": 0, "too_close_to_tell": 1}, "mean_difference": 21.6, "mean_absolute_difference_as_percent_of_the_mean_size": 53.9, "mean_absolute_difference_in_changes_between_members_as_percent_of_their_mean_size": 13.3}, "r²SCAN-D4 against ωB97M-V": {"on_each_member's_sign": {"agree": 1, "disagree": 3}, "on_each_pair's_order": {"agree": 5, "disagree": 0, "too_close_to_tell": 1}, "mean_difference": 52.4, "mean_absolute_difference_as_percent_of_the_mean_size": 130.9, "mean_absolute_difference_in_changes_between_members_as_percent_of_their_mean_size": 13.9}}}, {"quantity": "the enthalpy of the fastest path's highest saddle over the free reactants at 298 K, in kJ/mol", "methods_and_checks": ["Single points in def2-TZVPD in PySCF, on ωB97X-D3(BJ) structures (or in a few cases ωB97X-V's) that the learned potential OrbMol-v2 proposed, with harmonic thermal terms. Each is one reaction of free molecules in the gas, which was listed by rule, and the pair may react faster in another way. Against measurements on small molecules, ωB97M-V missed three of our five marks. Its reaction enthalpies are off by 7 kJ/mol on average (8%) in 27 cases with no transition metal, which passed, and by 20 (24%) in 14 with one, which missed. Its 16 rates of abstraction are off threefold on average, which passed. Its 12 other rates are off twentyfold, and their changes between like cases by 106%, which missed. The worst are its only two of transition metals: Ti(NMe2)4 with NH3 is ten million times too slow, for no known reason, and Fe(CO)4 with H2, which changes spin, 20,000 times too fast. Its 20 activation energies are off by 7 kJ/mol (42%), which missed. In that order CCSD(T), which lacks that Ti case, is off by 6%, 16%, elevenfold, eightfold and 21%. Four more cases have no calculated rate. Nearly all the rates are of silanes and germanes, and none is of Mo, W, Ru, Rh or Ir, nor of an exchange between centres, a silylation, an addition to an oxo or a transfer of O."], "members": [{"member": "Ti(N(CH3)2)2Cl2 + CH3 → Ti(N(CH3)2)2Cl + CH3Cl", "ωB97M-V": 84.5, "PW6B95-D3(BJ)": 67.1, "PBE0-D3(BJ)": 66.6, "r²SCAN-D4": 66.1}, {"member": "Ti(N(CH3)2)2Cl2 + H → Ti(N(CH3)2)2Cl + HCl", "note": "Its own record has doubts.", "ωB97M-V": 55.2, "PW6B95-D3(BJ)": 41.0, "PBE0-D3(BJ)": 37.4, "r²SCAN-D4": 24.3}, {"member": "Ti(N(CH3)2)2Cl2 + SiCl3 → Ti(N(CH3)2)2Cl + SiCl4", "note": "Its own record has doubts.", "ωB97M-V": -11.8, "PW6B95-D3(BJ)": -12.6, "PBE0-D3(BJ)": -8.0, "r²SCAN-D4": 6.7}, {"member": "Ti(N(CH3)2)2Cl2 + SiH3 → Ti(N(CH3)2)2Cl + SiH3Cl", "note": "Its own record has doubts.", "ωB97M-V": -1.9, "PW6B95-D3(BJ)": -8.9, "PBE0-D3(BJ)": -4.9, "r²SCAN-D4": 5.9}], "agreement": {"margin": 4.0, "all methods": {"on_each_member's_sign": {"agree": 2, "disagree": 2}, "on_each_pair's_order": {"agree": 5, "disagree": 0, "too_close_to_tell": 1}}, "PW6B95-D3(BJ) against ωB97M-V": {"on_each_member's_sign": {"agree": 3, "disagree": 0, "too_close_to_tell": 1}, "on_each_pair's_order": {"agree": 5, "disagree": 0, "too_close_to_tell": 1}, "mean_difference": -9.85, "mean_absolute_difference_as_percent_of_the_mean_size": 25.7, "mean_absolute_difference_in_changes_between_members_as_percent_of_their_mean_size": 16.5}, "PBE0-D3(BJ) against ωB97M-V": {"on_each_member's_sign": {"agree": 3, "disagree": 0, "too_close_to_tell": 1}, "on_each_pair's_order": {"agree": 5, "disagree": 0, "too_close_to_tell": 1}, "mean_difference": -8.73, "mean_absolute_difference_as_percent_of_the_mean_size": 27.7, "mean_absolute_difference_in_changes_between_members_as_percent_of_their_mean_size": 23.1}, "r²SCAN-D4 against ωB97M-V": {"on_each_member's_sign": {"agree": 2, "disagree": 1, "too_close_to_tell": 1}, "on_each_pair's_order": {"agree": 5, "disagree": 0, "too_close_to_tell": 1}, "mean_difference": -5.75, "mean_absolute_difference_as_percent_of_the_mean_size": 49.3, "mean_absolute_difference_in_changes_between_members_as_percent_of_their_mean_size": 50.4}}}]}